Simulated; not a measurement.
{"material": "P2₁/c LaTaO₄(100) on Fm-3m KH(110)", "family": "junctions of semiconductors and insulators", "design": {"substrate": "KH", "film": "LaTaO4", "fit": 1}, "method": "One abrupt interface between two stoichiometric slabs in vacuum, at 0 K, with the film strained to the substrate. Indices are on the axes of each space group's standard setting. Each crystal was relaxed beforehand in r²SCAN+rVV10 in VASP. The learned potential PET-MAD ranked its faces and endings, and with D3 chose the arrangement, and but for magnetic metals and some other magnets set the film's thinning and inner displacements and each slab's far face, which DFT holds as they are. r²SCAN+rVV10 in our DFT code (PAW, 480 eV, dipole correction) relaxed up to 6 Å on each side of the interface, and the same atoms of each slab alone, for up to three pairs of endings. The values are those of the pair with the highest work of separation less the cost of its two cuts, which is the potential's less what the bare slabs gain in DFT. Band edges are those of the unstrained bulk crystals in HSE06, plus any spin–orbit shift from r²SCAN in VASP, lined up by the atoms' potentials in each slab's middle, and followed to the interface along any field there.", "check_against_measurements": {"summary": "The valence offsets were compared with published measurements on 103 pairs, whatever face was measured, and the conduction offsets on 40, many of them derived from measured gaps. They were 0.91 and 0.93 eV off (root mean square). Half of the valence offsets were within 0.38 eV, but 19 missed by over 1 eV, and the worst by 3.9 eV. Sorted afterwards, those with a face that is said to be made neutral by a partly filled plane, or with a warning of a field, did no better than predicting no change, and those with a gap of over 6 eV were about 1.2 eV off. The work and the dipole are unchecked. About a fifth of the library was added after this comparison: most of its magnets, ordered alloys and semimetals, every crystal of over 24 atoms, and those with Pr, Nd or a noble gas.", "properties": {"valence offset": {"bar": "missed, with a mean error in a change of 0.92 eV, against a bar of 0.35 and 1.76 for predicting no change", "least_change_taken_as_resolved": "0.95 eV"}, "conduction offset": {"bar": "missed, with a mean error in a change of 0.70 eV, against a bar of 0.35 and 1.42 for predicting no change", "least_change_taken_as_resolved": "0.95 eV"}}}, "known_limit": "Our DFT code often warns that a k-mesh, which is shifted off Γ, lacks the crystal's symmetry. For 107 bulk crystals with that warning, the HSE06 gaps were within 0.1 eV of VASP's. Its effect on the slabs is untested.", "warnings": ["Nothing tests how far the two crystals would react in time, or whether this interface could be grown. Other faces, endings or oxygen contents can give very different values."], "substrate": {"formula": "KH", "space_group": "Fm-3m", "lattice_lengths_A": [5.623, 5.623, 5.623], "face": "(110)", "cells_in_the_ending": 1, "outer_planes_before_relaxing": "KH, KH at 2.0 Å", "on_the_relaxed_bare_face": "each element's outermost atom lies at a depth of 0.0 Å for K and 0.1 Å for H", "hse06_gap_eV": 4.51, "r2scan_rvv10_gap_without_spin_orbit_coupling_eV": 3.82, "spin_orbit_coupling_included": false, "bare_ionisation_energy_eV": 4.41, "bare_electron_affinity_eV": -0.1}, "film": {"formula": "LaTaO4", "space_group": "P2_1/c", "lattice_lengths_A": [7.617, 5.561, 7.799], "face": "(100)", "cells_in_the_ending": 1, "outer_planes_before_relaxing": "La₂O₂, O₂ at 0.3 Å, Ta₂O₂ at 1.6 Å, O₂ at 2.5 Å", "on_the_relaxed_bare_face": "each element's outermost atom lies at a depth of 0.0 Å for O, 0.7 Å for La and 1.4 Å for Ta", "note": "The lattice lengths are the unstrained crystal's, and the bare levels the strained film's.", "hse06_gap_eV": 5.0, "r2scan_rvv10_gap_without_spin_orbit_coupling_eV": 3.98, "spin_orbit_coupling_included": true, "bare_ionisation_energy_eV": 7.38, "bare_electron_affinity_eV": 2.38}, "fit": "1 cell of LaTaO₄(100) on 2 of KH(110), with [010] along [001], in 44.7 Å² and 112 atoms; the film is strained by +2.0% and +1.1% in the plane and −1.2% along its normal", "values": {"valence_offset_eV": -2.11, "conduction_offset_eV": -1.61, "work_of_separation_J_per_m2": 1.14, "shortest_distance_across_A": 2.32, "interface_dipole_eV": 0.87, "alignment": "staggered (type II), with the lower conduction edge in LaTaO₄ and the higher valence edge in KH"}, "standard_errors": {}, "definitions": {"valence_offset_eV": "The film's valence edge less the substrate's.", "conduction_offset_eV": "The film's conduction edge less the substrate's.", "work_of_separation_J_per_m2": "The energy to part the interface into two relaxed slabs, with the film still strained.", "shortest_distance_across_A": "The shortest distance between an atom of the substrate and one of the film.", "interface_dipole_eV": "How far joining raises the film's levels against the substrate's, from where a common vacuum level puts them."}, "search": ["the learned potential PET-MAD, with D3's dispersion, relaxed 32 placings, and has a work of separation of 1.21 J/m² for this one", "KH ends, before relaxing and in one cell of its face, in KH, KH at 2.0 Å", "LaTaO₄ ends, before relaxing and in one cell of its face, in La₂O₂, O₂ at 0.3 Å, Ta₂O₂ at 1.6 Å, O₂ at 2.5 Å"], "other_endings": [], "bonding": "shortest distance across 2.32 Å (La–H, the film's atom first); contacts within 1.17 times their covalent radii and 0.7 Å of both atoms' shortest: La–H 4.5 per nm² at 2.32 Å, O–K 13.4 per nm² at 2.86–2.96 Å", "structure": {"cell_A": [[0.0, 5.623, 0.0], [-7.953, 0.0, 0.0], [0.0, 0.0, 53.76]], "symbols": "K H K H K H K H K H K H K H K H K H K H K H K H K H K H K H K H K H K H K H K H O O La La O O Ta Ta O O O O O O O O Ta Ta O O La La O O O O La La O O Ta Ta O O O O O O O O Ta Ta O O La La O O O O La La O O Ta Ta O O O O O O O O Ta Ta O O La La O O", "substrate_atoms": 40, "positions_from_the_learned_potential_A": [[-1.99, 2.81, 7.05], [-1.98, 0.0, 7.18], [-3.97, 0.01, 9.01], [-3.98, 2.81, 8.92], [-2.0, 2.81, 10.98], [-1.99, 5.62, 11.04], [-0.0, 0.0, 12.97], [-3.98, 2.81, 12.97], [-1.99, 2.81, 14.96], [-1.99, 0.0, 14.96], [-3.98, 0.0, 16.95], [-0.0, 2.81, 16.95], [-1.99, 2.81, 18.94], [-1.99, 0.0, 18.94], [-3.98, 0.02, 20.89], [-3.97, 2.84, 20.9], [-1.95, 2.86, 22.95], [-2.01, 0.05, 22.8], [-4.04, 5.55, 24.69], [-3.9, 2.67, 24.69], [-5.96, 2.81, 7.05], [-5.96, 0.0, 7.18], [-7.94, 0.01, 9.01], [-0.01, 2.81, 8.92], [-5.98, 2.81, 10.98], [-5.96, 5.62, 11.04], [-3.98, 0.0, 12.97], [0.0, 2.81, 12.97], [-5.96, 2.81, 14.96], [-5.96, 0.0, 14.96], [0.0, 0.0, 16.95], [-3.98, 2.81, 16.95], [-5.96, 2.81, 18.94], [-5.96, 0.0, 18.94], [-0.01, 5.61, 20.89], [-7.94, 2.79, 20.91], [-5.94, 2.78, 22.96], [-5.99, 5.59, 22.8], [-0.07, 0.1, 24.7], [-7.88, 2.96, 24.7], [-6.74, 1.47, 46.71], [-2.76, 4.18, 46.71], [-5.0, 5.61, 45.99], [-1.02, 0.05, 46.0], [-7.04, 4.34, 46.39], [-3.06, 1.31, 46.38], [-6.93, 2.77, 45.34], [-2.95, 2.89, 45.34], [-0.91, 2.45, 45.26], [-4.88, 3.21, 45.26], [-2.42, 4.63, 44.25], [-6.41, 1.03, 44.25], [-7.11, 3.84, 43.6], [-3.13, 1.82, 43.6], [-0.68, 0.46, 42.69], [-4.66, 5.19, 42.71], [-2.6, 0.13, 42.67], [-6.58, 5.53, 42.66], [-2.48, 4.3, 41.4], [-6.42, 1.36, 41.41], [-4.56, 2.93, 41.4], [-0.59, 2.73, 41.38], [-2.74, 1.33, 41.07], [-6.73, 4.32, 41.07], [-0.47, 1.51, 39.38], [-4.44, 4.14, 39.38], [-6.6, 5.54, 39.06], [-2.62, 0.11, 39.08], [-0.73, 4.16, 39.05], [-4.74, 1.47, 39.04], [-0.63, 2.73, 37.79], [-4.59, 2.91, 37.8], [-2.53, 2.37, 37.79], [-6.5, 3.26, 37.78], [-3.98, 4.67, 36.92], [-0.03, 0.99, 36.92], [-0.78, 3.8, 36.16], [-4.74, 1.86, 36.15], [-2.22, 0.47, 35.29], [-6.21, 5.18, 35.31], [-4.12, 0.11, 35.3], [-0.15, 5.55, 35.28], [-4.02, 4.3, 34.03], [-0.01, 1.36, 34.03], [-6.1, 2.93, 34.02], [-2.13, 2.73, 34.0], [-4.28, 1.33, 33.7], [-0.32, 4.32, 33.7], [-2.01, 1.51, 32.0], [-5.98, 4.14, 32.0], [-0.19, 5.54, 31.68], [-4.16, 0.11, 31.7], [-2.27, 4.16, 31.68], [-6.27, 1.47, 31.66], [-2.01, 2.73, 30.42], [-5.99, 2.91, 30.43], [-4.08, 2.43, 30.41], [-0.11, 3.22, 30.4], [-5.66, 4.67, 29.49], [-1.68, 0.97, 29.5], [-2.32, 3.78, 28.8], [-6.3, 1.87, 28.8], [-3.92, 0.38, 27.81], [-7.9, 5.27, 27.8], [-5.92, 0.08, 27.79], [-1.95, 5.57, 27.79], [-5.74, 4.17, 26.67], [-1.76, 1.48, 26.67], [-7.83, 2.9, 27.03], [-3.86, 2.75, 27.01], [-6.05, 1.3, 26.32], [-2.09, 4.36, 26.32]], "relaxed_positions_A": [[-1.99, 2.81, 7.05], [-1.98, 0.0, 7.18], [-3.97, 0.01, 9.01], [-3.98, 2.81, 8.92], [-2.0, 2.81, 10.98], [-1.99, 5.62, 11.04], [0.0, 0.0, 12.97], [-3.98, 2.81, 12.97], [-1.99, 2.81, 14.96], [-1.99, 0.0, 14.96], [-3.98, 0.0, 16.95], [0.0, 2.81, 16.95], [-1.99, 2.81, 18.94], [-1.99, 0.0, 18.94], [-3.98, 0.01, 20.88], [-3.97, 2.83, 20.93], [-1.96, 2.86, 22.95], [-2.02, 0.05, 22.83], [-4.05, 5.55, 24.7], [-3.9, 2.7, 24.7], [-5.96, 2.81, 7.05], [-5.96, 0.0, 7.18], [-7.94, 0.01, 9.01], [-0.01, 2.81, 8.92], [-5.98, 2.81, 10.98], [-5.96, 5.62, 11.04], [-3.98, 0.0, 12.97], [0.0, 2.81, 12.97], [-5.96, 2.81, 14.96], [-5.96, 0.0, 14.96], [0.0, 0.0, 16.95], [-3.98, 2.81, 16.95], [-5.96, 2.81, 18.94], [-5.96, 0.0, 18.94], [-0.0, 5.61, 20.88], [-7.94, 2.8, 20.93], [-5.94, 2.77, 22.95], [-5.99, 5.59, 22.83], [-0.07, 0.09, 24.7], [-7.88, 2.94, 24.7], [-6.74, 1.47, 46.73], [-2.76, 4.18, 46.73], [-5.0, 5.61, 46.0], [-1.02, 0.05, 46.01], [-7.04, 4.34, 46.4], [-3.07, 1.31, 46.4], [-6.93, 2.77, 45.36], [-2.95, 2.89, 45.36], [-0.91, 2.45, 45.27], [-4.89, 3.21, 45.27], [-2.43, 4.63, 44.27], [-6.41, 1.03, 44.27], [-7.11, 3.84, 43.62], [-3.14, 1.82, 43.61], [-0.69, 0.46, 42.71], [-4.66, 5.19, 42.73], [-2.61, 0.13, 42.68], [-6.58, 5.53, 42.68], [-2.48, 4.3, 41.42], [-6.43, 1.36, 41.42], [-4.56, 2.93, 41.41], [-0.59, 2.73, 41.39], [-2.75, 1.33, 41.09], [-6.73, 4.32, 41.09], [-0.47, 1.51, 39.39], [-4.44, 4.14, 39.39], [-6.61, 5.54, 39.08], [-2.63, 0.11, 39.09], [-0.74, 4.16, 39.07], [-4.74, 1.47, 39.05], [-0.63, 2.73, 37.8], [-4.6, 2.91, 37.81], [-2.53, 2.37, 37.81], [-6.5, 3.26, 37.8], [-3.98, 4.67, 36.94], [-0.03, 0.98, 36.94], [-0.78, 3.8, 36.17], [-4.74, 1.86, 36.17], [-2.23, 0.47, 35.3], [-6.22, 5.18, 35.32], [-4.12, 0.11, 35.31], [-0.16, 5.55, 35.3], [-4.02, 4.3, 34.04], [-0.01, 1.36, 34.05], [-6.1, 2.93, 34.04], [-2.13, 2.73, 34.02], [-4.29, 1.33, 33.71], [-0.32, 4.32, 33.72], [-2.01, 1.51, 32.02], [-5.98, 4.14, 32.02], [-0.19, 5.54, 31.7], [-4.17, 0.11, 31.72], [-2.28, 4.16, 31.7], [-6.28, 1.47, 31.68], [-2.01, 2.73, 30.43], [-5.99, 2.91, 30.44], [-4.09, 2.41, 30.42], [-0.11, 3.23, 30.4], [-5.64, 4.68, 29.52], [-1.66, 0.96, 29.53], [-2.34, 3.77, 28.82], [-6.3, 1.87, 28.81], [-3.91, 0.37, 27.84], [-7.89, 5.27, 27.84], [-5.95, 0.08, 27.81], [-1.97, 5.57, 27.81], [-5.74, 4.17, 26.7], [-1.76, 1.48, 26.7], [-7.84, 2.91, 27.02], [-3.88, 2.74, 27.02], [-6.02, 1.3, 26.35], [-2.04, 4.35, 26.35]], "largest_force_eV_per_A": 0.013}, "notes_on_the_results": {"warnings": ["In the slab of LaTaO₄, the elements' potentials have shifted from the bulk's by amounts that differ by 0.28 eV, and their mean places its edges."]}, "run_times": ["structure search with the learned potential PET-MAD and D3 (112 atoms): 198 s on 16 vCPUs (Intel Xeon).", "r²SCAN+rVV10 potentials and edges of a bulk crystal in our DFT code, 2 runs (2 to 24 atoms): 6 to 8 s each on 16 vCPUs (AMD EPYC, Intel Xeon).", "HSE06 band edges of a bulk crystal in our DFT code (2 atoms): 4 s on 16 vCPUs (AMD EPYC).", "HSE06 band edges of a bulk crystal in our DFT code (24 atoms): 14 s on 60 vCPUs (AMD EPYC).", "r²SCAN+rVV10 relaxation of a slab in our DFT code, 3 runs (40 to 112 atoms): 46 to 263 s each on 16 vCPUs (Intel Xeon).", "r²SCAN+rVV10 single point of a slab in our DFT code, 3 runs (40 to 112 atoms): 25 to 139 s each on 16 vCPUs (Intel Xeon)."]}